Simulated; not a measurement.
{"material": "amorphous As₅₂Se₄₈", "family": "chalcogenide glasses", "design": {"Ge": 0, "As": 52, "Sb": 0, "Si": 0, "Ga": 0, "chalcogens": {"Se": 100}}, "nominal_atomic_percent": {"As": 52, "Se": 48.0}, "method": "One small cell of this glass, which a learned potential quenched from the melt. r²SCAN-D3 in the DFT code relaxed the atoms without spin, in a cell whose volume the potential had set, and HSE06 was run on the result. A gap lies between a cell's highest filled and lowest empty levels at Γ. The gap without tail states leaves about four orbitals per hundred atoms out of each band. The formation energy is from the elements' crystals, with no correction. The quench is many orders of magnitude faster than any real melt's, and the glass has no hydrogen or pores, so a deposited film may be denser or lighter. This composition may crystallise or unmix when it is really melted. In tests r²SCAN-D3 lowered the potential's resting cells by 20 to 75 meV/atom, so the potential's structures are approximate.", "check_against_measurements": "None of these values has been checked against measurements.", "atoms_in_the_cell": {"As": 42, "Se": 39}, "shows_crystalline_order": false, "formation_energy_ev_per_atom": 0.003, "r2scan_gap_ev": 0.897, "r2scan_gap_without_tail_states_ev": 1.524, "hse06_gap_ev": 1.264, "hse06_gap_without_tail_states_ev": 1.992, "relaxation": {"converged": true, "steps": 37, "energy_change_ev": -1.913, "largest_force_left_ev_per_angstrom": 0.041}, "structure_from_the_learned_potential": {"cubic_cell_side_angstrom": 13.418, "positions_angstrom": {"As": [[6.431, 7.216, 3.304], [2.234, 10.989, 12.651], [5.359, 5.627, 1.733], [4.501, 1.318, 8.945], [5.748, 11.503, 6.321], [8.829, 5.788, 9.367], [0.198, 8.182, 13.269], [9.597, 2.378, 8.801], [0.634, 11.865, 4.35], [5.537, 0.479, 1.916], [2.838, 11.299, 1.659], [1.968, 4.838, 10.91], [8.792, 12.997, 7.068], [9.466, 6.573, 11.665], [3.516, 13.071, 12.083], [8.884, 4.803, 1.442], [3.546, 4.978, 3.292], [12.141, 5.513, 0.704], [6.939, 10.957, 2.779], [3.414, 1.612, 2.545], [3.476, 4.665, 8.943], [7.423, 12.096, 8.952], [3.996, 0.803, 4.878], [11.723, 5.45, 11.616], [1.339, 2.466, 11.066], [4.202, 6.659, 6.24], [11.291, 0.721, 5.304], [11.113, 5.098, 3.945], [12.086, 11.606, 13.274], [11.606, 2.844, 2.84], [11.639, 1.252, 11.994], [12.97, 7.346, 5.892], [11.893, 5.748, 7.557], [9.161, 12.924, 10.54], [11.402, 10.509, 6.083], [10.617, 0.118, 8.646], [6.837, 3.806, 2.46], [5.599, 10.224, 11.189], [7.156, 8.501, 7.576], [8.584, 10.832, 13.144], [3.286, 3.301, 12.323], [4.744, 4.352, 5.431]], "Se": [[8.319, 1.743, 10.759], [2.203, 6.141, 7.491], [7.481, 10.36, 5.045], [3.676, 9.145, 12.214], [13.008, 12.775, 11.374], [5.765, 12.29, 12.428], [10.286, 7.391, 8.308], [1.788, 0.068, 1.698], [11.516, 11.976, 4.028], [3.286, 12.785, 9.716], [13.166, 1.93, 4.419], [7.932, 1.816, 7.137], [8.594, 10.018, 8.851], [6.317, 0.934, 4.191], [3.168, 7.193, 4.142], [13.408, 5.617, 4.296], [11.106, 8.464, 4.834], [1.011, 10.113, 2.714], [9.13, 10.262, 2.004], [9.719, 1.65, 3.717], [1.073, 6.075, 0.634], [6.524, 2.244, 0.592], [10.61, 10.196, 11.995], [8.051, 4.865, 12.587], [7.237, 8.964, 12.446], [5.111, 2.725, 10.868], [6.994, 4.953, 5.109], [6.681, 6.886, 9.322], [8.577, 7.075, 2.172], [4.998, 9.607, 7.61], [10.686, 0.07, 0.45], [13.375, 2.567, 13.057], [3.808, 11.798, 4.827], [2.625, 2.568, 8.101], [12.873, 7.458, 11.044], [10.426, 4.477, 6.171], [0.357, 10.586, 6.38], [11.568, 7.816, 1.114], [5.431, 9.194, 2.165]]}}, "structure_relaxed_by_dft": {"cubic_cell_side_angstrom": 13.418, "positions_angstrom": {"As": [[6.306, 7.452, 3.185], [2.156, 11.003, 12.199], [5.156, 6.036, 1.551], [4.311, 1.185, 8.26], [5.697, 11.212, 6.527], [8.287, 5.418, 9.796], [13.023, 8.834, 12.78], [9.699, 2.104, 9.094], [1.031, 11.629, 4.195], [5.492, 0.263, 2.044], [2.802, 11.436, 1.195], [3.145, 5.143, 11.035], [8.677, 13.027, 7.011], [9.263, 6.351, 11.904], [3.468, 12.996, 11.513], [8.663, 4.656, 1.995], [3.175, 5.62, 2.96], [12.221, 5.868, 0.358], [6.94, 11.058, 3.171], [3.414, 1.648, 2.46], [3.963, 4.68, 8.721], [7.128, 11.786, 8.494], [3.622, 0.722, 4.796], [11.591, 5.768, 11.313], [1.601, 3.247, 10.837], [4.216, 6.534, 6.09], [11.335, 0.408, 5.712], [11.731, 4.609, 3.859], [11.959, 12.891, 0.406], [12.681, 2.282, 3.279], [12.217, 2.35, 12.049], [12.707, 6.807, 6.623], [11.226, 5.026, 7.604], [8.905, 12.521, 10.602], [12.02, 10.109, 6.575], [10.479, 13.152, 8.758], [6.301, 3.969, 2.39], [5.701, 10.119, 11.099], [6.812, 8.091, 7.701], [8.21, 11.144, 0.22], [3.803, 2.883, 11.866], [4.128, 4.317, 4.923]], "Se": [[8.717, 1.388, 11.183], [2.529, 6.39, 7.82], [7.482, 10.111, 5.312], [3.636, 9.129, 11.99], [13.02, 0.044, 11.737], [5.653, 12.268, 12.165], [9.582, 6.687, 8.196], [1.861, 0.284, 1.274], [11.326, 11.561, 4.779], [3.215, 12.614, 9.152], [0.045, 1.507, 5.448], [7.862, 1.825, 7.531], [8.441, 9.778, 8.548], [5.973, 0.874, 4.454], [3.077, 7.658, 4.307], [0.264, 5.304, 5.062], [11.185, 8.161, 5.362], [0.971, 10.208, 2.213], [9.12, 10.387, 2.298], [10.568, 1.127, 3.527], [0.933, 6.914, 0.028], [6.907, 1.402, 0.662], [10.399, 11.411, 12.525], [8.793, 4.244, 12.978], [7.601, 9.212, 12.353], [5.389, 2.183, 10.156], [6.488, 4.656, 4.726], [6.297, 6.872, 9.756], [8.54, 7.022, 2.222], [4.753, 9.36, 7.723], [10.909, 1.657, 0.553], [0.656, 3.408, 13.155], [3.438, 11.73, 4.315], [2.53, 2.807, 8.014], [12.293, 7.939, 10.64], [10.279, 3.965, 5.673], [0.969, 10.113, 6.076], [11.244, 8.089, 0.764], [5.562, 9.453, 2.034]]}}, "run_times": ["a learned potential's quench at 0.5 K/ps in LAMMPS, 4 melts to a run, 4 runs (400 atoms): 7,286 to 7,372 s each on 4 vCPUs (Intel Xeon).", "a learned potential's quench of 6 small cells in LAMMPS (81 atoms): 247 s on 4 vCPUs (Intel Xeon).", "r²SCAN-D3 relaxation, 6 runs (80 to 81 atoms): 125 to 419 s each on 16 vCPUs (AMD EPYC).", "r²SCAN-D3 single point, 6 runs (80 to 81 atoms): 9 to 20 s each on 16 vCPUs (AMD EPYC, Intel Xeon).", "HSE06 single point, 6 runs (80 to 81 atoms): 29 to 55 s each on 16 vCPUs (AMD EPYC, Intel Xeon)."]}